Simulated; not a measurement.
{"subject": "Segregation of N to the Σ3 (111)[1-10] symmetric tilt boundary of Mo (bcc)", "series": ["Guests at the Σ3 (111)[1-10] symmetric tilt boundary of Mo (bcc), in which the guest changes", "N at the grain boundaries of Mo (bcc), in which the boundary changes", "N at the Σ3 (111)[1-10] symmetric tilt boundary of bcc metals, in which the host changes"], "method": "Plane-wave PAW r²SCAN, at a cutoff of 510 eV, with no spin–orbit coupling, zero-point energy or entropy. The periodic cell has 120 sites and one guest for every 0.69 nm² of the boundary, 8.9 Å from its images. Its size is fixed, and its second boundary, whose atoms are held, is 13.9 Å away. The learned potential PET-MAD proposed forms at the boundary from 66 starts. r²SCAN relaxed 7 of those forms, mostly the likeliest to be lowest. The perfect crystal, in a cell of 128 sites, was searched likewise. The starts had the guest both on sites and in holes, and an atom that it replaces goes to the perfect crystal. The boundary has more symmetry than the whole cell, so some of the forms that were relaxed may be near copies. Only the lowest of any that match is listed. A guest beside a vacancy wasn't tried, and a large one may lie lower there. Relaxations ran to 0.015 eV/Å, looser than the program's default, on 6 k-points with a Gaussian smearing of 0.25 eV. Each energy is a single point on 30 k-points, at a smearing of 0.15 eV, with a search for lower electronic states, extrapolated to no smearing. In those the program solves a few k-points and interpolates to the rest, which isn't its default, and the search's trials take a coarser mesh. The other cells' meshes are about as dense. The other methods are such single points on r²SCAN's lowest structures, scaled to their own volume of Mo: PBEsol (480 eV, lengths × 0.9932) and RPBE (480 eV, lengths × 1.008). Neighbours are an element's atoms up to 1.25 times as far as its nearest. A segregation energy is a form's energy less that of the guest's lowest form in the perfect crystal, so a negative one means that the boundary binds it. Whether the guest would dissolve or precipitate isn't tested.", "known_errors": "In our tests on 14 cases in metals, twice the area moved the lowest segregation energy by 0.04 eV on average (6% of the mean size, and at most 0.20 eV), and the change in the work of separation by 0.05 eV on average (5% of the mean size, and at most 0.39 eV). Harder searches on other potentials found a form over 0.05 eV lower, in the bulk or at the boundary, in none of 40 random cases, and on the faces in 1 of 40.", "lab_check": "This sort missed its lab check, of segregation energies in metals. Differences between guests' enthalpies in one metal were off by 0.43 eV, or 139% of their measured size. The median of three of our higher-energy boundaries stood for a polycrystal. Ours is the lowest site's energy at 0 K, while a measurement is made hot, and averages over many sites.", "clean_boundary": {"method": "r²SCAN", "crystal": "bcc", "sigma": 3, "disorientation_deg": 60.0, "energy_J_m2": 2.026, "excess_volume_A": 0.26, "work_of_separation_J_m2": 4.41, "roomiest_hole_radius_A": 2.1, "roomiest_hole_radius_in_the_bulk_A": 1.76, "repeat_in_coincidence_cells": 1, "found_by": "A search of 2,861 trials on interatomic potentials, ranked by the learned PET-MAD, varied the grains' slide, the boundary's number of atoms and its repeat, at the crystal's composition. r²SCAN relaxed the lowest candidates, and this is the lowest of those that ended soundly, or the simplest that ties with it. Another form lies within 3% of its energy."}, "in_the_perfect_crystal": [{"form": "interstitial", "r²SCAN": {"nearest_site_of_the_clean_cell_A": 1.58, "guest_to_neighbours_A": {"Mo": [1.93, 1.93, 2.19, 2.19, 2.19, 2.19]}, "guest_Voronoi_volume_A3": 9.2, "largest_move_of_the_host_A": 0.35, "guest_Bader_charge_e": -1.54}}, {"form": "in place of Mo", "r²SCAN": {"site_without_the_guest": {"neighbours": "14 Mo at a mean 2.91 Å", "Voronoi_volume_A3": 15.6}, "guest_off_that_site_A": 1.37, "guest_to_neighbours_A": {"Mo": [2.03, 2.12, 2.12, 2.12, 2.12]}, "guest_Voronoi_volume_A3": 12.8, "largest_move_of_the_host_A": 0.25, "guest_Bader_charge_e": -1.41, "above_the_lowest_eV": 1.05}}], "at_the_boundary": [{"form": "interstitial, on the plane", "r²SCAN": {"nearest_site_of_the_clean_cell_A": 1.99, "guest_to_neighbours_A": {"Mo": [2.11, 2.12, 2.12, 2.12, 2.17, 2.17]}, "guest_Voronoi_volume_A3": 10.3, "largest_move_of_the_host_A": 0.16, "guest_Bader_charge_e": -1.5, "segregation_energy_eV": -2.46}}, {"form": "interstitial, 2.7 Å from the plane", "r²SCAN": {"nearest_site_of_the_clean_cell_A": 1.24, "guest_to_neighbours_A": {"Mo": [2.1, 2.11, 2.14, 2.15, 2.16, 2.18]}, "guest_Voronoi_volume_A3": 10.4, "largest_move_of_the_host_A": 1.08, "guest_Bader_charge_e": -1.5, "segregation_energy_eV": -1.94}}], "lowest_form": {"segregation_energy_eV": {"r²SCAN": -2.46, "PBEsol": -2.42, "RPBE": -2.25}, "agreement": "The methods agree on the sign. In r²SCAN, PBEsol and RPBE the boundary binds the guest. They span 0.21 eV, or 9% of the largest."}, "cohesion": {"method": "The cell is parted at the weakest cut that was found for the clean boundary (others may be as weak) by 13 Å of vacuum, with a dipole correction, and relaxed. The change in the work of separation is the guest's energy on the faces less that in its lowest form at the boundary (Rice and Wang's measure), so a positive one strengthens it and a negative one embrittles it. This is ideal brittle parting, with no plasticity, and it matters only as far as the guest gathers there. r²SCAN relaxed 3 of the potential's forms on the faces.", "lab_check": "This sort passed its lab check, of the sign of a guest's effect on cohesion in metals. Most of those measurements are loose, and the size of the change is unchecked.", "with_the_guest_in_its_lowest_form_on_or_just_under_either_face": {"form": "added, 0.4 Å beyond the outermost plane of a face", "r²SCAN": {"guest_to_neighbours_A": {"Mo": [2.02, 2.07, 2.07, 2.12]}, "largest_move_of_the_host_A": 0.24, "guest_Bader_charge_e": -1.36, "change_in_work_function_eV": -0.03, "segregation_energy_eV": -2.21}, "change_in_work_of_separation_eV_per_guest": {"r²SCAN": 0.25, "PBEsol": 0.25, "RPBE": 0.05}, "at_this_coverage": {"r²SCAN": {"J_m2": 0.06, "percent_of_the_clean_work": 1.3}}, "agreement": "In r²SCAN and PBEsol it raises the work of separation of the boundary. In RPBE the value is within 0.05 eV of zero. They span 0.20 eV, or 80% of the largest."}, "with_the_guest_left_where_that_cut_finds_it": "the same form"}, "structure": {"about": "The lowest form at the boundary, relaxed in r²SCAN, in Å, from the guest outwards. The boundary is normal to z.", "cell": [[8.912, 0.0, 0.0], [4.456, 7.718, 0.0], [0.0, 0.0, 27.811]], "atoms": "N 0.00 0.00 0.00; Mo 0.88 0.44 1.87; Mo -1.49 -0.80 -1.27; Mo 0.83 0.55 -1.87; Mo -1.44 -0.90 1.27; Mo -1.26 1.76 0.01; Mo 0.89 -1.98 -0.01; Mo 0.92 3.05 1.23; Mo 3.11 -0.72 -1.23; Mo 3.15 -0.85 1.22; Mo 0.86 3.16 -1.22; Mo 3.12 1.80 0.00; Mo 0.83 -2.00 -2.88; Mo -1.34 1.71 2.88; Mo -1.40 1.85 -2.86; Mo 0.89 -2.15 2.86; Mo -1.39 -3.31 -1.94; Mo -3.57 0.44 1.94; Mo -1.40 -0.71 -3.82; Mo -1.33 -0.86 3.82; Mo -3.62 0.57 -1.93; Mo -1.32 -3.43 1.93; Mo -3.61 -2.08 0.00; Mo 3.13 1.71 2.87; Mo 3.06 1.86 -2.87; Mo 0.90 0.41 4.70; Mo 0.82 0.58 -4.69; Mo 0.90 2.98 3.80; Mo 3.04 -0.70 -3.80; Mo 3.11 -0.86 3.80; Mo 0.83 3.13 -3.80; Mo -3.65 -2.01 -2.89; Mo -3.58 -2.16 2.89; Mo -1.41 -3.28 -4.69; Mo -3.56 0.41 4.69; Mo -3.63 0.58 -4.69; Mo -1.33 -3.45 4.69; Mo 0.82 -1.98 -5.60; Mo -1.33 1.70 5.60; Mo 0.90 -2.17 5.59; Mo -1.41 1.88 -5.59; Mo 5.38 3.01 1.22; Mo 5.31 3.16 -1.22; Mo 3.13 1.69 5.59; Mo 3.05 1.88 -5.59; Mo -1.41 -0.70 -6.52; Mo -1.33 -0.89 6.52; Mo -3.64 -1.99 -5.59; Mo -3.56 -2.17 5.59; Mo -5.85 -3.30 -1.94; Mo -5.79 -3.43 1.94; Mo 0.90 2.97 6.51; Mo 5.35 2.99 3.80; Mo 3.05 -0.70 -6.51; Mo 5.28 3.15 -3.80; Mo 3.13 -0.89 6.51; Mo 0.82 3.17 -6.51; Mo 0.90 0.39 7.41; Mo 0.82 0.60 -7.41; Mo -5.87 -3.28 -4.69; Mo -5.79 -3.45 4.69; Mo -1.41 -3.26 -7.42; Mo -3.55 0.39 7.42; Mo -3.64 0.60 -7.42; Mo -1.33 -3.46 7.42; Mo -1.32 1.67 8.34; Mo 0.81 -1.97 -8.34; Mo -1.42 1.89 -8.34; Mo 0.90 -2.19 8.33; Mo 5.35 2.97 6.51; Mo 5.27 3.17 -6.51; Mo 3.13 1.67 8.33; Mo 3.04 1.89 -8.34; Mo -3.65 -1.97 -8.34; Mo -3.55 -2.19 8.34; Mo -1.42 -0.68 -9.24; Mo -1.32 -0.91 9.24; Mo 0.91 2.95 9.24; Mo 3.04 -0.67 -9.24; Mo 3.13 -0.91 9.24; Mo 0.81 3.18 -9.24; Mo -5.87 -3.26 -7.42; Mo -5.78 -3.47 7.42; Mo 0.91 0.38 10.13; Mo 0.81 0.61 -10.13; Mo -1.42 -3.25 -10.13; Mo -3.55 0.38 10.12; Mo -3.65 0.61 -10.13; Mo -1.32 -3.48 10.12; Mo 5.36 2.95 9.24; Mo 5.26 3.18 -9.24; Mo -1.32 1.65 11.06; Mo 0.80 -1.95 -11.06; Mo -1.42 1.91 -11.06; Mo 0.91 -2.21 11.06; Mo 3.14 1.65 11.06; Mo 3.03 1.91 -11.06; Mo -3.65 -1.95 -11.06; Mo -3.54 -2.21 11.05; Mo -1.42 -0.67 -11.99; Mo -1.32 -0.92 11.99; Mo -5.87 -3.25 -10.13; Mo -5.78 -3.48 10.12; Mo 0.91 2.94 11.99; Mo 3.03 -0.67 -11.99; Mo 3.14 -0.92 11.99; Mo 0.81 3.19 -11.99; Mo 0.91 0.36 12.69; Mo 0.80 0.63 -12.69; Mo -1.42 -3.23 -12.69; Mo -3.54 0.36 12.69; Mo -3.65 0.63 -12.69; Mo -1.31 -3.50 12.69; Mo 5.37 2.94 11.99; Mo 5.26 3.19 -11.99; Mo 0.86 -2.08 -13.90; Mo -1.37 1.78 -13.90; Mo 3.09 1.78 -13.90; Mo -5.88 -3.23 -12.69; Mo -5.77 -3.50 12.69; Mo -3.60 -2.08 -13.90"}, "run_times": ["relaxations with the learned potential PET-MAD, which propose the guest's sites, 3 runs (120 to 128 atoms): 62 to 100 s each on 16 vCPUs (AMD EPYC, Intel Xeon).", "r²SCAN relaxation, 17 runs (120 to 129 atoms): 151 to 658 s each on 8 vCPUs (AMD EPYC).", "r²SCAN single point, with a search for lower electronic states, in the DFT code, 10 runs (120 to 129 atoms): 35 to 68 s each on one H200.", "PBEsol stresses of the perfect crystal, for its lattice, in the DFT code (1 atoms): 5 s on 16 vCPUs (AMD EPYC).", "PBEsol single point, with a search for lower electronic states, in the DFT code, 2 runs (128 to 129 atoms): 269 to 284 s each on 16 vCPUs (AMD EPYC).", "RPBE stresses of the perfect crystal, for its lattice, in the DFT code (1 atoms): 4 s on 16 vCPUs (AMD EPYC).", "RPBE single point, with a search for lower electronic states, in the DFT code, 2 runs (128 to 129 atoms): 164 to 181 s each on 16 vCPUs (AMD EPYC).", "r²SCAN single point, with a search for lower electronic states, in the DFT code, 2 runs (121 atoms): 50 to 51 s each on one H100.", "PBEsol single point, with a search for lower electronic states, in the DFT code, 3 runs (120 to 121 atoms): 30 to 34 s each on one H200.", "PBEsol single point, with a search for lower electronic states, in the DFT code (120 atoms): 25 s on one H100.", "RPBE single point, with a search for lower electronic states, in the DFT code, 4 runs (120 to 121 atoms): 31 to 38 s each on one H200.", "r²SCAN relaxation, 4 runs (120 to 121 atoms): 16 to 19 s each on one H200."]}